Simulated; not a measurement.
{"step": "AlH(CH3)* → AlH* + CH3*", "face": "RuAl(110)", "method": "r²SCAN+rVV10 single points in two plane-wave PAW programs, our DFT code and VASP 6.6.1 (at 600 eV, mostly on its GW or hard potentials, with real-space projectors and from a rough start in RPBE), on a saddle and the minima on its two sides, as rev-vdW-DF2 made them from a learned potential's path. They share the slab of 64 atoms, the k-mesh and the smearing. Both values are without spin, so that they can be compared. rev-vdW-DF2 found no moment at the saddle, though r²SCAN may have a lower, magnetic state. The minima needn't be the lowest states of the reactants and products, and a star marks what is adsorbed. This tests the programs, and says nothing of the functional's own error.", "bonded": {"before": "Al to 2 Al and 2 Ru; H to 1 Ru", "top": "Al to 2 Al and 2 Ru; C to 1 Al; H to 1 Ru", "after": "Al to 2 Al and 2 Ru; C to 1 Al and 2 Ru; H to 1 Ru"}, "top_above_the_minimum_before_it_eV": {"our DFT code": 1.558, "VASP": 1.554, "difference": "0.004 eV, 0.3% of their mean size"}, "top_above_the_minimum_after_it_eV": {"our DFT code": 0.959, "VASP": 0.956, "difference": "0.003 eV, 0.3% of their mean size"}, "run_times": ["r²SCAN+rVV10 single point on a slab in our DFT code, with a search for lower electronic states, 3 runs (70 atoms): 102 to 156 s each on 16 vCPUs (AMD EPYC, Intel Xeon)."]}